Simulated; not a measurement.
{"formula": "Ag3F4", "space_group": "I-42d", "property": "orbital make-up of the electronic states", "method": {"name": "r²SCAN, with Löwdin's projections of the states", "program": "our DFT code", "known_error": "In our tests on 61 crystals, our DFT code and VASP agreed within 0.05 eV on a centre and 1 point on a share nine times in ten, but another choice of orbitals often changes a share by 10 to 60% of itself, and typically moves a centre by 0.1 eV, or by 0.3 for an early metal's d and 0.7 for a metal's p."}, "notes": ["Our DFT code projects the states on free atoms' orbitals, made orthogonal by Löwdin's method, and our own script averages over energy, so counts and shares are approximate.", "A shell's centre is the mean energy of the middle 80% of its filled states, over all its element's atoms, and its marks are the means around their 10% and 90% points. Its count includes its share of the bonds, so a formally empty shell has one too.", "What a shell has below the lowest energy that is counted, as in the 2s bands of N, O and F, is left out, so its count can be short.", "Energies are from the valence-band top, and states are counted down to −12 eV. A shell may have gaps between its marks, so its centre is a mean and needn't be a level. Weight in a distant band can pull a mark far out, and the centre too.", "The shares of the highest filled and the lowest empty state are means over any states that are degenerate with them. Those within 0.3 eV can differ, since a flatter band nearby can outweigh that state.", "The rest of the states lies in shells that aren't named, such as most elements' outer s, or in no orbital, as between the atoms. Most metals' empty p shells aren't projected on, so their neighbours' counts and shares take in part of that weight.", "The remaining notes are on the crystal's structure and ground state.", "r²SCAN can choose the wrong magnetic order, or give one to a crystal that really has none."], "caution": "The crystal's structure or ground state is in some doubt; see the notes after the results.", "values": {"filled_shells": {"Ag 4d": {"electrons_per_atom": 9.7, "centre_eV": -1.68, "lower_mark_eV": -4.3, "upper_mark_eV": -0.6}, "F 2p": {"electrons_per_atom": 5.7, "centre_eV": -3.83, "lower_mark_eV": -5.3, "upper_mark_eV": -1.1}}, "shares_within_0.3_eV_of_the_valence_band_top_percent": {"Ag 4d": 65, "F 2p": 34, "the rest": 1}, "shares_within_0.3_eV_of_the_conduction_band_bottom_percent": {"Ag 4d": 62, "F 2p": 35, "the rest": 3}, "shares_of_the_highest_filled_state_percent": {"Ag 4d": 63, "F 2p": 37}, "shares_of_the_lowest_empty_state_percent": {"Ag 4d": 65, "F 2p": 31, "the rest": 4}, "other_spins_edge_below_the_valence_band_top_eV": 0.22, "other_spins_edge_above_the_conduction_band_bottom_eV": 0.95, "top_and_bottom_have_opposite_spins": true}, "structure": {"cell": {"a": 6.901, "c": 7.927}, "sites": [["Ag", "4a", 0, 0, 0], ["Ag", "8d", 0.4206, 0.25, 0.125], ["F", "16e", 0.0574, 0.1974, 0.2948]], "relaxed_in": "r²SCAN", "starting_structure": "a guess, made by putting other elements into another crystal's structure, and relaxing or resizing it with learned potentials"}, "ground_state": {"method": "r²SCAN", "program": "our DFT code", "energy_above_hull_meV_per_atom": 0, "magnetic_order": "ferromagnetic"}, "notes_on_the_results": {"notes": ["The remaining notes are on the crystal's structure and ground state.", "Learned potentials relaxed some other structures of this formula and put them higher, and DFT didn't calculate them, so one may still be lower.", "Without a U, the gap in r²SCAN of a compound with moments on an open d shell can be several times too narrow."]}, "run_times": {"this_property": ["Our DFT code, r²SCAN single point with density of states (14 atoms, 6×6×6 k-mesh, 12×12×12 k-mesh for the density of states, spin-polarised): 57 s on 16 vCPUs (AMD EPYC)."]}}